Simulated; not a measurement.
{"formula": "Ti3Mn2Si3", "space_group": "Cmcm", "property": "plasma frequency and Fermi velocity", "method": {"name": "r²SCAN", "program": "The DFT code and BoltzTraP2 26.3.1", "known_error": "In our tests on 28 metals, its plasma frequencies missed the measured ones by 13% in the median and were mostly too high, most of all in the magnets Fe and FeSn, at 1.7 and 2.6 times the measured."}, "notes": ["BoltzTraP2 interpolated the bands from 1463 irreducible k-points. The sums over the Fermi surface are at 300 K, without spin–orbit coupling. The plasma frequency is Drude's, unscreened. All electrons are taken to have one mean free path λ, which isn't calculated. Correlations that make electrons heavier are left out.", "These are the figures of the magnetic order that is given, and can change much with that order.", "The remaining notes are on the crystal's structure and ground state.", "r²SCAN can give a metal moments that are too large, or that the real one lacks, and can choose the wrong order."], "structure": {"cell": {"a": 3.61, "b": 10.262, "c": 12.442}, "sites": [["Ti", "4c", 0, 0.1496, 0.25], ["Ti", "8f", 0, 0.4317, 0.1154], ["Mn", "8f", 0, 0.2716, 0.5841], ["Si", "4c", 0, 0.8501, 0.25], ["Si", "8f", 0, 0.0985, 0.0441]], "relaxed_in": "r²SCAN", "starting_structure": "a guess, made by putting other elements into a known structure and scaling its cell"}, "values": {"plasma_frequency_eV": 1.8, "rms_fermi_velocity_1e5_m_per_s": 1.57, "resistivity_times_mean_free_path_1e-16_ohm_m2": 26.9, "lowest_plasma_frequency_eV": 1.51, "highest_plasma_frequency_eV": 2.24, "resistivity_times_mean_free_path_along_best_axis_1e-16_ohm_m2": 18.2, "resistivity_times_mean_free_path_along_worst_axis_1e-16_ohm_m2": 40.8}, "ground_state": {"method": "r²SCAN", "program": "dft", "energy_above_hull_meV_per_atom": 86, "magnetic_order": "antiferromagnetic"}, "notes_on_the_results": {"notes": ["The plasma frequency is 2.24 eV along a, 1.57 along c and 1.51 along b, with a root mean square of 1.80. On their own k-mesh, these sums have 0.73 states per eV and atom at the Fermi level.", "The resistivity times λ is 18.2 × 10⁻¹⁶ Ω m² along a, 31.1 along c and 40.8 along b, with a harmonic mean of 26.9."]}, "run_times": {"this_property": ["r²SCAN single point with band energies, 14 runs (32 atoms, 198 k-points, spin-polarised): from 45 s (bands at 40 k-points) to 3.2 min (bands at 285 k-points) on 16 vCPUs, summing to 29 min.", "BoltzTraP2, band interpolation and Boltzmann transport, 5 runs (32 atoms, 28 bands): from 5 s (40 irreducible k-points) to 25 s (1,463 irreducible k-points) on 4 vCPUs (AMD EPYC), summing to 50 s.", "Together these used 7.7 vCPU-hours."]}}